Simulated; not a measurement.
{"formula": "NiSiTe", "space_group": "Pca2_1", "property": "phonon spectrum", "method": {"name": "harmonic phonons by finite displacements in r²SCAN", "program": "The DFT code for the forces and phonopy 4.13 for the interpolation, with our own scripts for the force constants and sums", "known_error": "In our tests on crystals that r²SCAN makes metals without moments, the entropy at 298 K was typically 2% from the measured one and at worst 13% too low (13 crystals), the highest optical frequency at Γ, without any longitudinal shift, typically 4% and at worst 14% (14), and the zone's boundary wasn't tested."}, "notes": ["The force constants are from frozen waves at 8 distinct wavevectors, on a superlattice that is at least 11 Å across.", "The electrons are smeared by 0.15 eV, which weakens any anomaly that comes from the Fermi surface.", "The sums over the modes are given whether or not the crystal survives to each temperature, and leave out anharmonicity, thermal expansion and the electrons' part.", "The k-points can move a metal's low modes far: in our tests a denser mesh raised one by half in one metal, and made a large imaginary one real in another.", "An instability that the Fermi surface causes between the calculated wavevectors could be missed, as could a weak one to a uniform strain.", "The Debye temperature is that of a Debye spectrum with the same mean frequency, and can lie far from the usual one, which rests on the sound waves.", "The dispersion's lines are in the reciprocal axes of the conventional cell, and run from Γ up to the wave that doubles the primitive cell. A point with * is interpolated, which is least sure for the lowest branches, and can make a real mode imaginary.", "Wavevectors q are in the reciprocal axes of the conventional cell.", "The values leave out spin–orbit coupling."], "caution": "Some of these results are doubtful; see the notes after them.", "structure": {"cell": {"a": 5.945, "b": 6, "c": 5.943}, "sites": [["Ni", "4a", 0.018, 0.2263, 0], ["Si", "4a", 0.1302, 0.1108, 0.364], ["Te", "4a", 0.1222, 0.6376, 0.1175]], "relaxed_in": "r²SCAN", "starting_structure": "a guess, made by putting other elements into a known structure and scaling its cell"}, "values": {"has_imaginary_modes": false, "highest_frequency_cm-1": 357, "optical_frequencies_at_gamma_cm-1": [99, 99, 100, 103, 120, 129, 129, 155, 162, 170, 180, 181, 190, 191, 198, 199, 209, 212, 220, 222, 229, 273, 274, 280, 287, 288, 292, 297, 299, 303, 310, 320, 332], "frequencies_at_zone_boundary_cm-1": {"q = (0, 1/2, 0)": [60, 61, 77, 89, 111, 115, 120, 122, 125, 142, 147, 149, 155, 171, 173, 174, 187, 190, 201, 205, 218, 228, 229, 237, 274, 275, 284, 286, 289, 298, 298, 300, 301, 314, 315, 357], "q = (1/2, 0, 0)": [67, 67, 80, 80, 112, 112, 125, 125, 132, 132, 142, 142, 163, 163, 178, 178, 195, 195, 200, 200, 227, 227, 231, 231, 269, 269, 286, 286, 295, 295, 302, 302, 310, 310, 328, 328], "q = (0, 0, 1/2)": [72, 72, 76, 76, 117, 117, 122, 122, 133, 133, 143, 143, 169, 169, 178, 178, 190, 190, 204, 204, 226, 226, 227, 227, 272, 272, 283, 283, 299, 299, 308, 308, 315, 315, 318, 318], "q = (1/2, 1/2, 0)": [91, 91, 95, 95, 114, 114, 124, 124, 132, 132, 135, 135, 168, 168, 175, 175, 184, 184, 201, 201, 229, 229, 234, 234, 272, 272, 288, 288, 298, 298, 301, 301, 306, 306, 334, 334], "q = (0, 1/2, 1/2)": [94, 94, 101, 101, 115, 115, 121, 121, 132, 132, 136, 136, 168, 168, 171, 171, 190, 190, 195, 195, 228, 228, 234, 234, 274, 274, 282, 282, 295, 295, 305, 305, 315, 315, 323, 323], "q = (1/2, 0, 1/2)": [97, 97, 97, 97, 115, 115, 115, 115, 135, 135, 135, 135, 178, 178, 178, 178, 192, 192, 192, 192, 228, 228, 228, 228, 278, 278, 278, 278, 304, 304, 304, 304, 318, 318, 318, 318], "q = (1/2, 1/2, 1/2)": [105, 105, 105, 105, 115, 115, 115, 115, 134, 134, 134, 134, 177, 177, 177, 177, 196, 196, 196, 196, 226, 226, 226, 226, 280, 280, 280, 280, 301, 301, 301, 301, 320, 320, 320, 320]}, "dispersion_cm-1": {"(ζ, 0, 0)": {"ζ = 0": [0, 0, 0, 99, 99, 100, 103, 120, 129, 129, 155, 162, 170, 180, 181, 191, 191, 198, 199, 209, 212, 220, 222, 229, 273, 274, 280, 287, 288, 292, 297, 299, 303, 310, 320, 332], "ζ = 1/4*": [37, 41, 76, 91, 99, 106, 114, 123, 126, 129, 148, 155, 166, 174, 180, 190, 194, 195, 200, 201, 218, 224, 228, 230, 271, 271, 283, 287, 291, 296, 297, 300, 306, 315, 319, 331], "ζ = 1/2": [67, 67, 80, 80, 112, 112, 125, 125, 132, 132, 142, 142, 163, 163, 178, 178, 195, 195, 200, 200, 227, 227, 231, 231, 269, 269, 286, 286, 295, 295, 302, 302, 310, 310, 328, 328]}, "(0, ζ, 0)": {"ζ = 0": [0, 0, 0, 99, 99, 100, 103, 120, 129, 129, 155, 162, 170, 180, 181, 191, 191, 198, 199, 209, 212, 220, 222, 229, 273, 274, 280, 287, 288, 292, 297, 299, 303, 310, 320, 332], "ζ = 1/4*": [36, 37, 72, 92, 98, 108, 110, 118, 129, 133, 151, 158, 169, 175, 176, 177, 191, 194, 200, 207, 215, 224, 226, 233, 273, 275, 280, 286, 289, 294, 298, 300, 305, 309, 318, 345], "ζ = 1/2": [60, 61, 77, 89, 111, 115, 120, 122, 125, 142, 147, 149, 155, 171, 173, 174, 187, 190, 201, 205, 218, 228, 229, 237, 274, 275, 284, 286, 289, 298, 298, 300, 301, 314, 315, 357]}, "(0, 0, ζ)": {"ζ = 0": [0, 0, 0, 99, 99, 100, 103, 120, 129, 129, 155, 162, 170, 180, 181, 191, 191, 198, 199, 209, 212, 220, 222, 229, 273, 274, 280, 287, 288, 292, 297, 299, 303, 310, 320, 332], "ζ = 1/4*": [38, 42, 77, 94, 97, 106, 111, 120, 127, 135, 150, 154, 166, 177, 181, 187, 192, 193, 198, 210, 217, 223, 227, 228, 272, 277, 277, 287, 292, 301, 302, 303, 303, 315, 318, 327], "ζ = 1/2": [72, 72, 76, 76, 117, 117, 122, 122, 133, 133, 143, 143, 169, 169, 178, 178, 190, 190, 204, 204, 226, 226, 227, 227, 272, 272, 283, 283, 299, 299, 308, 308, 315, 315, 318, 318]}}, "density_of_states": {"bin_width_cm-1": 20, "percent_of_modes": [0, 0, 1, 2, 7, 9, 10, 5, 9, 10, 3, 10, 0, 6, 10, 13, 3, 0]}, "mean_frequency_cm-1": 203, "mean_frequency_by_element_cm-1": {"Ni": 210, "Si": 265, "Te": 135}, "debye_temperature_of_the_mean_frequency_K": 390, "widest_gap_cm-1": 32, "branch_groups": [{"branches": 24, "range_cm-1": [0, 237], "kinetic_energy_percent": {"Te": 48, "Ni": 39, "Si": 13}}, {"branches": 12, "range_cm-1": [269, 357], "kinetic_energy_percent": {"Si": 74, "Ni": 22}}], "zero_point_energy_meV_per_atom": 37.8, "vibrational_free_energy_meV_per_atom": {"50 K": 38, "100 K": 35, "200 K": 20, "298 K": -5, "600 K": -124, "1000 K": -340}, "vibrational_entropy_J_per_K_mol_atoms": {"50 K": 2.0, "100 K": 8.1, "200 K": 20.1, "298 K": 28.8, "600 K": 45.4, "1000 K": 58.0}, "isochoric_heat_capacity_J_per_K_mol_atoms": {"50 K": 4.9, "100 K": 13.2, "200 K": 20.6, "298 K": 22.8, "600 K": 24.4, "1000 K": 24.7}, "isochoric_specific_heat_at_298_K_J_per_g_K": 0.319, "mean_on_site_force_constant_N_per_m": {"Ni": 165, "Si": 123, "Te": 157}, "rms_displacement_along_one_axis_at_298_K_Å": {"Ni": 0.068, "Si": 0.08, "Te": 0.07}, "rms_displacement_along_one_axis_at_0_K_Å": {"Ni": 0.039, "Si": 0.051, "Te": 0.033}, "rms_displacement_by_axis_at_298_K_Å": {"Ni": {"a": 0.068, "b": 0.07, "c": 0.067}, "Si": {"a": 0.079, "b": 0.078, "c": 0.082}, "Te": {"a": 0.068, "b": 0.074, "c": 0.067}}}, "ground_state": {"method": "r²SCAN", "program": "dft", "energy_above_hull_meV_per_atom": 220, "magnetic_order": "none"}, "notes_on_the_results": {"notes": ["The zone's boundary is listed only where a wave doubles the cell. The softest mode there has 74% of its kinetic energy on Te and 18% on Ni, and moves the atoms mostly along c. Te moves furthest.", "It's calculated as a metal, without LO–TO splitting, so if the real crystal has a gap, the top of each band of modes may be too low.", "The remaining notes are on the crystal's structure and ground state.", "Another structure of this formula, one built by analogy with a form of PtSiTe, in space group Pbca, lies 84 meV per atom below the crystal."]}, "run_times": {"this_property": ["r²SCAN single point (12 atoms, 288 k-points): 39 s on 4 vCPUs (Intel Xeon).", "r²SCAN single point, 81 runs: from 14 s (12 atoms, 288 k-points) to 92 s (24 atoms, 144 k-points) on 16 vCPUs, summing to 52 min.", "phonopy, phonon spectrum and thermal properties from given force constants (12 atoms): 4 s on 4 vCPUs (AMD EPYC).", "phonopy, phonon density of states from given force constants (12 atoms): 5 s on 4 vCPUs (AMD EPYC).", "phonopy, phonon dispersion from given force constants (12 atoms): 4 s on 4 vCPUs (AMD EPYC).", "Together these used 14 vCPU-hours."]}}